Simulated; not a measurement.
{"material": "amorphous Si₅₅Al₂₉Y₁₆ oxide", "family": "silicate, aluminate and oxynitride glasses", "design": {"Al": 29, "Mg": 0, "Sr": 0, "La": 0, "Y": 16, "Sc": 0, "Ta": 0, "Ti": 0, "nitrogen": 0}, "nominal_atomic_percent": {"Si": 19.82, "Al": 10.45, "Y": 5.77, "O": 63.96}, "method": "One small cell of this glass, which a learned potential quenched from the melt. r²SCAN in the DFT code relaxed the atoms without spin, in a cell whose volume the potential had set, and HSE06 was run on the result. A gap lies between a cell's highest filled and lowest empty levels at Γ, so tail and defect states count. The formation energy is from the elements' crystals and O₂ and N₂ molecules, with no correction. The quench is many orders of magnitude faster than any real melt's, and the glass has no hydrogen or pores, so a deposited film may be denser or lighter. This composition may crystallise or unmix when it is really melted.", "check_against_measurements": "None of these values has been checked against measurements.", "atoms_in_the_cell": {"Al": 8, "O": 50, "Si": 16, "Y": 4}, "shows_crystalline_order": false, "formation_energy_ev_per_atom": -3.089, "r2scan_gap_ev": 4.767, "hse06_gap_ev": 5.845, "relaxation": {"converged": true, "steps": 7, "energy_change_ev": -0.092, "largest_force_left_ev_per_angstrom": 0.04}, "structure_from_the_learned_potential": {"cubic_cell_side_angstrom": 10.272, "positions_angstrom": {"Al": [[3.982, 2.616, 7.676], [0.775, 5.341, 4.795], [8.609, 5.363, 6.895], [1.223, 0.421, 1.442], [9.528, 8.732, 0.811], [3.487, 6.681, 4.032], [6.366, 1.179, 9.178], [6.775, 3.49, 2.756]], "O": [[5.46, 2.953, 3.79], [3.636, 8.385, 4.052], [8.619, 3.613, 6.845], [0.975, 2.242, 1.135], [5.944, 10.091, 8.253], [8.629, 5.755, 8.627], [4.475, 6.019, 5.546], [4.046, 9.364, 6.563], [3.886, 8.777, 9.167], [9.459, 0.679, 4.352], [5.928, 8.217, 5.166], [1.673, 6.67, 3.849], [3.669, 2.697, 1.148], [5.22, 9.047, 1.286], [1.327, 9.651, 8.023], [5.487, 7.458, 7.613], [9.514, 6.839, 3.201], [7.116, 5.952, 6.182], [7.228, 10.049, 2.97], [5.053, 2.482, 9.183], [7.766, 4.88, 2.944], [7.831, 8.5, 1.016], [2.358, 4.588, 5.197], [2.403, 1.883, 8.059], [9.925, 3.202, 9.246], [2.128, 4.871, 1.338], [10.073, 1.433, 7.413], [7.096, 1.369, 5.075], [9.895, 0.162, 0.633], [9.45, 5.301, 0.952], [0.153, 4.427, 3.368], [6.352, 3.354, 1.045], [4.781, 0.43, 4.428], [6.861, 0.674, 0.521], [8.082, 2.225, 2.754], [0.611, 8.889, 4.583], [0.589, 8.632, 2.027], [7.858, 1.931, 8.781], [4.139, 5.793, 2.699], [4.418, 4.931, 0.111], [9.997, 5.861, 5.993], [2.674, 9.928, 0.85], [3.527, 4.3, 7.629], [4.921, 2.223, 6.337], [3.21, 7.284, 0.699], [1.57, 0.812, 5.738], [2.461, 6.652, 6.932], [10.052, 7.606, 9.873], [0.995, 5.569, 9.212], [1.506, 0.845, 3.181]], "Si": [[0.545, 7.804, 3.406], [0.737, 0.237, 4.486], [9.106, 2.598, 7.95], [6.762, 9.604, 1.454], [4.901, 8.956, 7.888], [3.487, 5.743, 1.222], [9.248, 5.331, 2.597], [5.523, 1.798, 4.93], [1.305, 0.821, 7.362], [5.865, 6.883, 6.126], [4.9, 3.36, 0.374], [3.792, 8.84, 0.561], [9.764, 5.974, 9.722], [7.99, 0.964, 3.8], [3.166, 5.319, 6.455], [4.596, 9.214, 5.013]], "Y": [[2.181, 3.119, 2.754], [8.889, 2.081, 0.622], [1.733, 3.582, 9.756], [1.767, 7.696, 8.631]]}}, "structure_relaxed_by_dft": {"cubic_cell_side_angstrom": 10.272, "positions_angstrom": {"Al": [[3.993, 2.602, 7.691], [0.79, 5.349, 4.798], [8.6, 5.369, 6.885], [1.218, 0.377, 1.45], [9.51, 8.731, 0.815], [3.496, 6.707, 4.015], [6.364, 1.175, 9.197], [6.805, 3.495, 2.792]], "O": [[5.517, 2.963, 3.856], [3.611, 8.421, 4.031], [8.581, 3.616, 6.853], [0.989, 2.231, 1.12], [5.888, 10.105, 8.279], [8.644, 5.772, 8.613], [4.477, 6.048, 5.532], [4.042, 9.366, 6.553], [3.857, 8.724, 9.141], [9.461, 0.63, 4.314], [5.909, 8.235, 5.144], [1.68, 6.674, 3.83], [3.696, 2.696, 1.221], [5.212, 9.035, 1.256], [1.315, 9.671, 7.998], [5.527, 7.482, 7.596], [9.524, 6.868, 3.18], [7.129, 5.973, 6.132], [7.203, 10.033, 2.967], [5.04, 2.482, 9.226], [7.798, 4.888, 2.977], [7.819, 8.486, 1.01], [2.374, 4.597, 5.187], [2.387, 1.897, 8.048], [9.908, 3.202, 9.245], [2.118, 4.858, 1.329], [10.058, 1.454, 7.401], [7.119, 1.314, 5.108], [9.889, 0.163, 0.627], [9.454, 5.304, 0.952], [0.178, 4.439, 3.362], [6.36, 3.381, 1.082], [4.782, 0.449, 4.422], [6.865, 0.672, 0.537], [8.077, 2.203, 2.77], [0.656, 8.88, 4.605], [0.592, 8.684, 2.039], [7.858, 1.927, 8.804], [4.133, 5.789, 2.696], [4.397, 4.92, 0.119], [10.007, 5.841, 5.997], [2.67, 9.909, 0.809], [3.539, 4.286, 7.615], [4.961, 2.177, 6.385], [3.18, 7.274, 0.719], [1.559, 0.841, 5.725], [2.463, 6.633, 6.947], [10.066, 7.6, 9.896], [0.987, 5.567, 9.2], [1.514, 0.831, 3.174]], "Si": [[0.56, 7.817, 3.402], [0.744, 0.226, 4.477], [9.08, 2.61, 7.951], [6.753, 9.591, 1.451], [4.885, 8.947, 7.88], [3.472, 5.733, 1.228], [9.268, 5.35, 2.595], [5.563, 1.783, 4.966], [1.284, 0.839, 7.348], [5.888, 6.913, 6.109], [4.904, 3.369, 0.415], [3.782, 8.814, 0.535], [9.759, 5.975, 9.722], [7.98, 0.932, 3.8], [3.186, 5.322, 6.442], [4.584, 9.23, 5.001]], "Y": [[2.159, 3.122, 2.737], [8.881, 2.082, 0.62], [1.714, 3.593, 9.726], [1.731, 7.7, 8.604]]}}, "run_times": ["a learned potential's quench at 7 K/ps in LAMMPS, 4 melts to a run, 4 runs (397 to 402 atoms): 3,700 to 3,757 s each on 4 vCPUs (AMD EPYC).", "a learned potential's quench of 6 small cells in LAMMPS (78 atoms): 205 s on 4 vCPUs (AMD EPYC).", "r²SCAN relaxation, 6 runs (78 to 83 atoms): 30 to 80 s each on 16 vCPUs (Intel Xeon).", "r²SCAN single point, 6 runs (78 to 83 atoms): 10 to 13 s each on 16 vCPUs (Intel Xeon).", "HSE06 single point, 6 runs (78 to 83 atoms): 24 to 31 s each on 16 vCPUs (Intel Xeon)."]}